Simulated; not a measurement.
{"material": "R-3m KYS₂(0001) on Pnma SrY₂O₄(100)", "family": "junctions of semiconductors and insulators", "design": {"substrate": "SrY2O4", "film": "KYS2", "fit": 1}, "method": "One abrupt interface between two stoichiometric slabs in vacuum, at 0 K, with the film strained to the substrate. Indices are on the axes of each space group's standard setting. Each crystal was relaxed beforehand in r²SCAN+rVV10 in VASP. The learned potential PET-MAD ranked its faces and endings, and with D3 chose the arrangement, and but for magnetic metals and some other magnets set the film's thinning and inner displacements and each slab's far face, which DFT holds as they are. r²SCAN+rVV10 in our DFT code (PAW, 480 eV, dipole correction) relaxed up to 6 Å on each side of the interface, and the same atoms of each slab alone, for up to three pairs of endings. The values are those of the pair with the highest work of separation less the cost of its two cuts, which is the potential's less what the bare slabs gain in DFT. Band edges are those of the unstrained bulk crystals in HSE06, plus any spin–orbit shift from r²SCAN in VASP, lined up by the atoms' potentials in each slab's middle, and followed to the interface along any field there.", "check_against_measurements": {"summary": "The valence offsets were compared with published measurements on 103 pairs, whatever face was measured, and the conduction offsets on 40, many of them derived from measured gaps. They were 0.91 and 0.93 eV off (root mean square). Half of the valence offsets were within 0.38 eV, but 19 missed by over 1 eV, and the worst by 3.9 eV. Sorted afterwards, those with a face that is said to be made neutral by a partly filled plane, or with a warning of a field, did no better than predicting no change, and those with a gap of over 6 eV were about 1.2 eV off. The work and the dipole are unchecked. About a fifth of the library was added after this comparison: most of its magnets, ordered alloys and semimetals, every crystal of over 24 atoms, and those with Pr, Nd or a noble gas.", "properties": {"valence offset": {"bar": "missed, with a mean error in a change of 0.92 eV, against a bar of 0.35 and 1.76 for predicting no change", "least_change_taken_as_resolved": "0.95 eV"}, "conduction offset": {"bar": "missed, with a mean error in a change of 0.70 eV, against a bar of 0.35 and 1.42 for predicting no change", "least_change_taken_as_resolved": "0.95 eV"}}}, "known_limit": "Our DFT code often warns that a k-mesh, which is shifted off Γ, lacks the crystal's symmetry. For 107 bulk crystals with that warning, the HSE06 gaps were within 0.1 eV of VASP's. Its effect on the slabs is untested.", "warnings": ["Only those faces of SrY₂O₄ that have small cells were tried, so it may have one of lower energy.", "Nothing tests how far the two crystals would react in time, or whether this interface could be grown. Other faces, endings or oxygen contents can give very different values."], "caution": "Some of these results are doubtful; see the notes after them.", "substrate": {"formula": "SrY2O4", "space_group": "Pnma", "lattice_lengths_A": [10.03, 3.404, 11.889], "face": "(100)", "cells_in_the_ending": 1, "outer_planes_before_relaxing": "Sr, O at 0.4 Å, O at 1.2 Å, Y₂O at 1.7 Å (the cut goes through a plane of Sr₂, and leaves it partly filled, with Sr)", "on_the_relaxed_bare_face": "each element's outermost atom lies at a depth of 0.0 Å for Sr, 0.2 Å for O and 1.4 Å for Y", "hse06_gap_eV": 5.3, "r2scan_rvv10_gap_without_spin_orbit_coupling_eV": 4.25, "spin_orbit_coupling_included": true, "bare_ionisation_energy_eV": 5.04, "bare_electron_affinity_eV": -0.26}, "film": {"formula": "KYS2", "space_group": "R-3m", "lattice_lengths_A": [4.027, 4.027, 21.817], "face": "(0001)", "cells_in_the_ending": 2, "outer_planes_before_relaxing": "K, S₂ at 2.2 Å", "on_the_relaxed_bare_face": "each element's outermost atom lies at a depth of 0.0 Å for K, 1.8 Å for S and 3.3 Å for Y", "note": "The lattice lengths are the unstrained crystal's, and the bare levels the strained film's.", "hse06_gap_eV": 3.25, "r2scan_rvv10_gap_without_spin_orbit_coupling_eV": 2.68, "spin_orbit_coupling_included": true, "bare_ionisation_energy_eV": 2.22, "bare_electron_affinity_eV": -1.03}, "fit": "6 cells of KYS₂(0001) on 2 of SrY₂O₄(100), with [1-100] along [010], in 80.9 Å² and 184 atoms; the film is strained by −1.6% and −2.4% in the plane and +1.5% along its normal", "values": {"valence_offset_eV": 1.19, "conduction_offset_eV": -0.86, "work_of_separation_J_per_m2": 0.97, "shortest_distance_across_A": 2.61, "interface_dipole_eV": -1.63, "alignment": "straddling (type I), with the lower conduction edge in KYS₂ and the higher valence edge in KYS₂"}, "standard_errors": {}, "definitions": {"valence_offset_eV": "The film's valence edge less the substrate's.", "conduction_offset_eV": "The film's conduction edge less the substrate's.", "work_of_separation_J_per_m2": "The energy to part the interface into two relaxed slabs, with the film still strained.", "shortest_distance_across_A": "The shortest distance between an atom of the substrate and one of the film.", "interface_dipole_eV": "How far joining raises the film's levels against the substrate's, from where a common vacuum level puts them."}, "search": ["the learned potential PET-MAD, with D3's dispersion, relaxed 32 placings, and has a work of separation of 1.02 J/m² for this one", "SrY₂O₄ ends, before relaxing and in one cell of its face, in Sr, O at 0.4 Å, O at 1.2 Å, Y₂O at 1.7 Å (the cut goes through a plane of Sr₂, and leaves it partly filled, with Sr)", "KYS₂(0001) is made neutral by a partly filled outer plane, and ends, before relaxing and in 2 cells of its face, in K, S₂ at 2.2 Å"], "other_endings": [], "bonding": "shortest distance across 2.61 Å (K–O, the film's atom first); contacts within 1.17 times their covalent radii and 0.7 Å of both atoms' shortest: K–O 6.2 per nm² at 2.61–2.99 Å, S–Sr 4.9 per nm² at 2.91–3.40 Å, K–Y 3.7 per nm² at 3.28–3.36 Å", "structure": {"cell_A": [[6.808, 0.0, 0.0], [0.0, 11.888, 0.0], [0.0, 0.0, 56.0]], "symbols": "Sr O O Y Y O O O O Y Y O O Sr Sr O O Y Y O O O O Y Y O O Sr Sr O O Y Y O O O O Y Y O O Sr Sr O O Y Y O O O O Y Y O O Sr Sr O O Y Y O O O O Y Y O O Sr Sr O O Y Y O O O O Y Y O O Sr Sr O O Y Y O O O O Y Y O O Sr Sr O O Y Y O O O O Y Y O O Sr K S S Y Y S S K K S S Y Y S S K K S S Y Y S S K K S S Y Y S S K K S S Y Y S S K K S S Y Y S S K K S S Y Y S S K K S S Y Y S S K K S S Y Y S S K", "substrate_atoms": 112, "positions_from_the_learned_potential_A": [[2.56, 1.92, 6.93], [0.85, 3.63, 7.17], [0.85, 0.22, 7.84], [2.55, 4.66, 8.39], [2.55, 10.6, 8.56], [2.55, 6.8, 8.55], [0.85, 9.46, 9.17], [2.55, 2.53, 9.37], [0.85, 4.97, 9.96], [0.85, 1.36, 10.03], [0.85, 7.28, 9.83], [2.55, 11.65, 10.44], [2.55, 8.06, 11.35], [0.85, 10.02, 11.72], [2.55, 4.23, 11.71], [0.85, 2.06, 12.11], [0.85, 5.71, 12.96], [2.55, 1.33, 13.45], [2.55, 7.26, 13.46], [2.55, 10.97, 13.48], [0.85, 8.52, 14.08], [2.55, 3.37, 14.38], [0.85, 0.92, 14.98], [0.85, 4.63, 15.0], [0.85, 10.56, 15.01], [2.55, 6.18, 15.5], [2.55, 9.8, 16.35], [0.85, 7.73, 16.71], [2.55, 1.78, 16.76], [0.85, 3.86, 17.12], [0.85, 0.23, 17.98], [2.55, 4.62, 18.47], [2.55, 10.57, 18.47], [2.55, 6.87, 18.49], [0.85, 9.32, 19.1], [2.55, 2.57, 19.39], [0.85, 5.02, 20.0], [0.85, 1.31, 20.02], [0.85, 7.27, 20.02], [2.55, 11.66, 20.51], [2.55, 7.99, 21.34], [0.86, 10.16, 21.71], [2.55, 4.09, 21.74], [0.85, 2.15, 22.23], [0.85, 5.68, 22.99], [2.55, 1.37, 23.78], [2.56, 7.32, 23.44], [2.53, 11.02, 23.47], [0.86, 8.54, 23.91], [2.56, 3.47, 24.69], [0.83, 0.84, 25.13], [0.82, 4.75, 24.91], [0.83, 10.5, 24.96], [2.53, 6.22, 25.6], [2.58, 9.58, 26.18], [0.92, 7.83, 26.69], [5.96, 1.92, 6.93], [4.26, 3.63, 7.17], [4.25, 0.22, 7.84], [5.96, 4.66, 8.39], [5.96, 10.6, 8.56], [5.96, 6.8, 8.55], [4.26, 9.46, 9.17], [5.96, 2.53, 9.37], [4.25, 4.97, 9.96], [4.26, 1.36, 10.03], [4.26, 7.28, 9.83], [5.96, 11.65, 10.44], [5.96, 8.06, 11.35], [4.25, 10.02, 11.72], [5.96, 4.23, 11.71], [4.25, 2.06, 12.11], [4.25, 5.71, 12.96], [5.96, 1.33, 13.45], [5.96, 7.26, 13.46], [5.96, 10.97, 13.48], [4.25, 8.52, 14.08], [5.96, 3.37, 14.38], [4.25, 0.92, 14.98], [4.25, 4.63, 15.0], [4.25, 10.56, 15.01], [5.96, 6.18, 15.5], [5.96, 9.8, 16.35], [4.25, 7.73, 16.71], [5.96, 1.78, 16.76], [4.25, 3.86, 17.12], [4.25, 0.23, 17.98], [5.96, 4.62, 18.47], [5.96, 10.57, 18.47], [5.96, 6.87, 18.49], [4.25, 9.32, 19.1], [5.96, 2.57, 19.39], [4.25, 5.02, 20.0], [4.25, 1.31, 20.02], [4.25, 7.27, 20.02], [5.96, 11.66, 20.51], [5.97, 7.99, 21.33], [4.25, 10.17, 21.71], [5.95, 4.11, 21.75], [4.24, 2.13, 22.22], [4.25, 5.69, 23.02], [5.95, 1.35, 23.69], [5.95, 7.35, 23.45], [5.98, 11.0, 23.45], [4.25, 8.6, 23.76], [5.93, 3.46, 24.58], [4.26, 0.8, 25.11], [4.27, 4.81, 24.97], [4.27, 10.45, 24.95], [5.97, 6.26, 25.58], [5.95, 9.55, 26.16], [4.36, 7.96, 27.13], [2.34, 7.75, 49.07], [4.6, 7.76, 47.17], [1.19, 9.74, 47.2], [0.05, 7.75, 45.69], [3.48, 9.73, 45.66], [2.32, 7.76, 44.15], [5.75, 9.74, 44.15], [1.21, 9.74, 42.01], [4.61, 7.76, 42.01], [3.47, 9.74, 39.84], [0.07, 7.76, 39.84], [5.75, 9.74, 38.32], [2.34, 7.76, 38.32], [1.21, 9.74, 36.8], [4.61, 7.76, 36.8], [0.07, 7.76, 34.63], [3.48, 9.74, 34.63], [2.3, 7.72, 32.46], [5.76, 9.72, 32.51], [4.59, 7.75, 31.02], [1.2, 9.73, 30.93], [6.79, 7.76, 29.43], [3.5, 9.7, 29.49], [2.41, 11.81, 27.53], [2.34, 11.72, 49.07], [4.6, 11.72, 47.17], [1.19, 1.81, 47.2], [0.05, 11.71, 45.69], [3.48, 1.81, 45.66], [2.32, 11.72, 44.15], [5.75, 1.81, 44.15], [1.21, 1.81, 42.01], [4.61, 11.72, 42.01], [3.47, 1.81, 39.84], [0.07, 11.72, 39.84], [5.75, 1.81, 38.32], [2.34, 11.72, 38.32], [1.21, 1.81, 36.8], [4.61, 11.72, 36.8], [0.07, 11.72, 34.63], [3.48, 1.81, 34.63], [2.35, 11.71, 32.48], [5.75, 1.84, 32.48], [4.65, 11.69, 30.99], [1.21, 1.81, 30.98], [0.09, 11.72, 29.49], [3.55, 1.8, 29.5], [5.82, 1.59, 27.18], [2.34, 3.79, 49.07], [4.6, 3.79, 47.17], [1.19, 5.77, 47.2], [0.05, 3.79, 45.69], [3.48, 5.77, 45.66], [2.32, 3.79, 44.15], [5.75, 5.77, 44.15], [1.21, 5.77, 42.01], [4.61, 3.79, 42.01], [3.47, 5.77, 39.84], [0.07, 3.79, 39.84], [5.75, 5.77, 38.32], [2.34, 3.79, 38.32], [1.21, 5.77, 36.8], [4.61, 3.79, 36.8], [0.07, 3.79, 34.63], [3.48, 5.77, 34.63], [2.36, 3.83, 32.43], [5.77, 5.76, 32.46], [4.66, 3.82, 30.92], [1.2, 5.77, 30.87], [0.09, 3.77, 29.36], [3.5, 5.84, 29.34], [2.44, 3.66, 27.55]], "relaxed_positions_A": [[2.56, 1.92, 6.93], [0.85, 3.63, 7.17], [0.85, 0.22, 7.84], [2.55, 4.66, 8.39], [2.55, 10.6, 8.56], [2.55, 6.8, 8.55], [0.85, 9.46, 9.17], [2.55, 2.53, 9.37], [0.85, 4.97, 9.96], [0.85, 1.36, 10.03], [0.85, 7.28, 9.83], [2.55, 11.65, 10.44], [2.55, 8.06, 11.35], [0.85, 10.02, 11.72], [2.55, 4.23, 11.71], [0.85, 2.06, 12.11], [0.85, 5.71, 12.96], [2.55, 1.33, 13.45], [2.55, 7.26, 13.46], [2.55, 10.97, 13.48], [0.85, 8.52, 14.08], [2.55, 3.37, 14.38], [0.85, 0.92, 14.98], [0.85, 4.63, 15.0], [0.85, 10.56, 15.01], [2.55, 6.18, 15.5], [2.55, 9.8, 16.35], [0.85, 7.73, 16.71], [2.55, 1.78, 16.76], [0.85, 3.86, 17.12], [0.85, 0.23, 17.98], [2.55, 4.62, 18.47], [2.55, 10.57, 18.47], [2.55, 6.87, 18.49], [0.85, 9.32, 19.1], [2.55, 2.57, 19.39], [0.85, 5.02, 20.0], [0.85, 1.31, 20.02], [0.85, 7.27, 20.02], [2.55, 11.66, 20.51], [2.55, 7.99, 21.34], [0.86, 10.15, 21.7], [2.55, 4.08, 21.74], [0.85, 2.14, 22.23], [0.85, 5.68, 23.0], [2.55, 1.37, 23.79], [2.56, 7.32, 23.44], [2.53, 11.02, 23.47], [0.86, 8.53, 23.92], [2.56, 3.48, 24.67], [0.83, 0.83, 25.14], [0.82, 4.76, 24.91], [0.82, 10.51, 24.95], [2.54, 6.22, 25.6], [2.58, 9.59, 26.17], [0.92, 7.84, 26.67], [5.96, 1.92, 6.93], [4.26, 3.63, 7.17], [4.25, 0.22, 7.84], [5.96, 4.66, 8.39], [5.96, 10.6, 8.56], [5.96, 6.8, 8.55], [4.26, 9.46, 9.17], [5.96, 2.53, 9.37], [4.25, 4.97, 9.96], [4.26, 1.36, 10.03], [4.26, 7.28, 9.83], [5.96, 11.65, 10.44], [5.96, 8.06, 11.35], [4.25, 10.02, 11.72], [5.96, 4.23, 11.71], [4.25, 2.06, 12.11], [4.25, 5.71, 12.96], [5.96, 1.33, 13.45], [5.96, 7.26, 13.46], [5.96, 10.97, 13.48], [4.25, 8.52, 14.08], [5.96, 3.37, 14.38], [4.25, 0.92, 14.98], [4.25, 4.63, 15.0], [4.25, 10.56, 15.01], [5.96, 6.18, 15.5], [5.96, 9.8, 16.35], [4.25, 7.73, 16.71], [5.96, 1.78, 16.76], [4.25, 3.86, 17.12], [4.25, 0.23, 17.98], [5.96, 4.62, 18.47], [5.96, 10.57, 18.47], [5.96, 6.87, 18.49], [4.25, 9.32, 19.1], [5.96, 2.57, 19.39], [4.25, 5.02, 20.0], [4.25, 1.31, 20.02], [4.25, 7.27, 20.02], [5.96, 11.66, 20.51], [5.96, 7.99, 21.34], [4.25, 10.16, 21.7], [5.95, 4.1, 21.74], [4.25, 2.13, 22.22], [4.26, 5.69, 23.03], [5.95, 1.35, 23.68], [5.95, 7.34, 23.45], [5.98, 11.0, 23.44], [4.25, 8.58, 23.78], [5.93, 3.46, 24.57], [4.26, 0.8, 25.11], [4.27, 4.81, 24.96], [4.27, 10.46, 24.94], [5.97, 6.26, 25.57], [5.95, 9.56, 26.16], [4.35, 7.95, 27.08], [2.34, 7.75, 49.08], [4.6, 7.75, 47.18], [1.19, 9.73, 47.21], [0.05, 7.75, 45.7], [3.48, 9.73, 45.67], [2.32, 7.75, 44.16], [5.75, 9.73, 44.16], [1.21, 9.73, 42.02], [4.61, 7.75, 42.02], [3.47, 9.73, 39.84], [0.07, 7.75, 39.84], [5.75, 9.73, 38.33], [2.34, 7.75, 38.33], [1.21, 9.73, 36.81], [4.61, 7.75, 36.81], [0.07, 7.75, 34.64], [3.48, 9.73, 34.64], [2.31, 7.72, 32.47], [5.76, 9.72, 32.51], [4.6, 7.76, 31.03], [1.21, 9.73, 30.93], [6.8, 7.75, 29.43], [3.51, 9.7, 29.5], [2.41, 11.82, 27.51], [2.34, 11.71, 49.08], [4.6, 11.72, 47.18], [1.19, 1.81, 47.21], [0.05, 11.71, 45.7], [3.48, 1.81, 45.67], [2.32, 11.72, 44.16], [5.75, 1.81, 44.16], [1.21, 1.81, 42.02], [4.61, 11.72, 42.02], [3.47, 1.81, 39.84], [0.07, 11.72, 39.84], [5.75, 1.81, 38.33], [2.34, 11.72, 38.33], [1.21, 1.81, 36.81], [4.61, 11.72, 36.81], [0.07, 11.72, 34.64], [3.48, 1.81, 34.64], [2.35, 11.71, 32.48], [5.75, 1.84, 32.48], [4.65, 11.69, 30.99], [1.21, 1.8, 30.99], [0.09, 11.72, 29.49], [3.55, 1.8, 29.5], [5.83, 1.57, 27.14], [2.34, 3.79, 49.08], [4.6, 3.79, 47.18], [1.19, 5.77, 47.21], [0.05, 3.79, 45.7], [3.48, 5.77, 45.67], [2.32, 3.79, 44.16], [5.75, 5.77, 44.16], [1.21, 5.77, 42.02], [4.61, 3.79, 42.02], [3.47, 5.77, 39.84], [0.07, 3.79, 39.84], [5.75, 5.77, 38.33], [2.34, 3.79, 38.33], [1.21, 5.77, 36.81], [4.61, 3.79, 36.81], [0.07, 3.79, 34.64], [3.48, 5.77, 34.64], [2.36, 3.83, 32.44], [5.77, 5.76, 32.46], [4.65, 3.82, 30.93], [1.21, 5.77, 30.88], [0.09, 3.76, 29.37], [3.5, 5.84, 29.36], [2.44, 3.66, 27.54]], "largest_force_eV_per_A": 0.06}, "notes_on_the_results": {"warnings": ["SrY₂O₄'s bare levels, and so the dipole, are those of its partly filled plane, and may be far from a real surface's. So may the line-up, where the crystals hardly bond.", "KYS₂'s bare levels, and so the dipole, are those of its partly filled plane, and may be far from a real surface's. So may the line-up, where the crystals hardly bond.", "The joined cell has rearranged, moving an atom of K in KYS₂ by 4.1 Å, and another search could end elsewhere."]}, "run_times": ["structure search with the learned potential PET-MAD and D3 (184 atoms): 444 s on 16 vCPUs (AMD EPYC).", "r²SCAN+rVV10 potentials and edges of a bulk crystal in our DFT code, 2 runs (4 to 28 atoms): 8 to 9 s each on 16 vCPUs (AMD EPYC, Intel Xeon).", "HSE06 band edges of a bulk crystal in our DFT code (28 atoms): 7 s on 60 vCPUs (AMD EPYC).", "HSE06 band edges of a bulk crystal in our DFT code (4 atoms): 9 s on 16 vCPUs (AMD EPYC).", "r²SCAN+rVV10 relaxation of a slab in our DFT code, 3 runs (72 to 184 atoms): 74 to 452 s each on 16 vCPUs (AMD EPYC, Intel Xeon).", "r²SCAN+rVV10 single point of a slab in our DFT code, 3 runs (72 to 184 atoms): 42 to 292 s each on 16 vCPUs (Intel Xeon)."]}